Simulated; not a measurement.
{"formula": "Fr2Cu2F7", "space_group": "C2/m", "property": "magnetic ground state among collinear orders", "method": {"name": "r²SCAN", "program": "dft", "known_error": "On insulators without a U in our tests, it told rightly whether a magnet has a net moment or is an antiferromagnet in 124 of 135, missed measured ordered moments by 0.4 μB on average, and gave an order to 9 of 22 that really have none."}, "notes": ["The moments are spins alone, and a site's is that within a sphere whose radius is about 0.4 of its atom's shortest bond.", "A label such as F1 counts that element's sites, in the structure's order.", "The values with spin–orbit coupling rest on a further run, with no atom moved and the spins started along c. All the others leave it out.", "Nearly all the compounds of Fr from which the hull is built are copies of like elements' compounds, so a missing competing phase is likelier than usual."], "caution": "Some of these results are doubtful; see the notes after them.", "structure": {"cell": {"a": 6.4, "b": 13.755, "c": 4.973, "beta": 114.93}, "sites": [["Fr", "4g", 0, 0.1688, 0], ["Cu", "4i", 0.3255, 0, 0.6661], ["F", "2c", 0, 0, 0.5], ["F", "4i", 0.3568, 0, 0.1767], ["F", "8j", 0.1825, 0.3696, 0.3359]], "relaxed_in": "r²SCAN", "starting_structure": "a guess, made by putting other elements into another crystal's structure, with its cell estimated from like compounds, by learned potentials and a fit to DFT's volumes"}, "values": {"magnetic_order": "ferromagnetic", "kind_of_order_is_decided_in_this_method": false, "net_moment_μB_per_formula_unit": 1.0, "magnetisation_T": 0.059, "site_moments_μB": {"Cu": 0.38, "F1": -0.03, "F2": 0.04, "F3": 0.04}, "with_spin_orbit": {"sizes_of_spin_moments_μB": {"Cu": 0.38}, "net_spin_moment_μB_per_formula_unit": 1.0}, "without_it_on_the_same_k_points": {"sizes_of_spin_moments_μB": {"Cu": 0.38}, "net_spin_moment_μB_per_formula_unit": 1.0}, "list_of_orders": [{"order": "spins opposed in none of the Cu–Cu pairs at 3.12 Å, all at 3.29 Å, none at 3.78 Å and half at 7.04 Å", "energy_meV_per_magnetic_atom": -0.2}, {"order": "spins opposed in all of the Cu–Cu pairs at 3.12 Å, all at 3.29 Å, none at 3.78 Å and half at 7.04 Å", "energy_meV_per_magnetic_atom": -0.1}, {"order": "parallel spins", "energy_meV_per_magnetic_atom": 0}, {"order": "spins opposed in all of the Cu–Cu pairs at 3.12 Å, none at 3.29 Å, none at 3.78 Å and all at 7.04 Å", "energy_meV_per_magnetic_atom": 0.0}, {"order": "spins opposed in all of the Cu–Cu pairs at 3.12 Å, none at 3.29 Å, all at 3.78 Å and half at 7.04 Å", "energy_meV_per_magnetic_atom": 111}]}, "ground_state": {"method": "r²SCAN", "program": "dft", "energy_above_hull_meV_per_atom": 74}, "notes_on_the_results": {"notes": ["By their coarse meshes of k-points, the list's energies can be several meV off.", "The magnetic order is undecided, since the lowest states are too close to rank with confidence. One of them has opposed spins and no net moment, and the values are for another. The pairs that F bridges at over 140° are Cu–F–Cu at 3.78 Å (180°).", "No state is clearly lower than this one, of those found from 14 collinear starts. The list's distances and energies, per Cu, are from rougher runs with fewer k-points, on the structure relaxed from parallel spins. With the full k-points, and relaxed only where that promised a gain, the best other state lies 0.2 meV per Cu lower. That is so slight that parallel spins are shown by convention. The gap depends on the order: in r²SCAN and on the same k-points, another state, with opposed spins and no net moment, has a gap that is 0.07 eV wider. The list leaves out further states, from +0.1 up. In the list, the state at +111 is a metal.", "Without a U, the gap in r²SCAN of a compound with moments on an open d shell can be several times too narrow."]}}